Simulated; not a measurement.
{"material": "R-3m Bi₂Te₂Se(0001) on P3₁21 Te(10-10)", "family": "junctions of semiconductors and insulators", "design": {"substrate": "Te", "film": "Bi2Te2Se", "fit": 1}, "method": "One abrupt interface between two stoichiometric slabs in vacuum, at 0 K, with the film strained to the substrate. Indices are on the axes of each space group's standard setting. Each crystal was relaxed beforehand in r²SCAN+rVV10 in VASP. The learned potential PET-MAD ranked its faces and endings, and with D3 chose the arrangement, and but for magnetic metals and some other magnets set the film's thinning and inner displacements and each slab's far face, which DFT holds as they are. r²SCAN+rVV10 in our DFT code (PAW, 480 eV, dipole correction) relaxed up to 6 Å on each side of the interface, and the same atoms of each slab alone, for up to three pairs of endings. The values are those of the pair with the highest work of separation less the cost of its two cuts, which is the potential's less what the bare slabs gain in DFT. Band edges are those of the unstrained bulk crystals in HSE06, plus any spin–orbit shift, lined up by the atoms' potentials in each slab's middle, and followed to the interface along any field there. The spin–orbit shifts of Te and Bi₂Te₂Se are HSE06's own, on that build. They're how far the whole zone's edges move, against the mean potential, when the coupling is turned on.", "check_against_measurements": {"summary": "The valence offsets were compared with published measurements on 103 pairs, whatever face was measured, and the conduction offsets on 40, many of them derived from measured gaps. They were 0.91 and 0.93 eV off (root mean square). Half of the valence offsets were within 0.38 eV, but 19 missed by over 1 eV, and the worst by 3.9 eV. Sorted afterwards, those with a face that is said to be made neutral by a partly filled plane, or with a warning of a field, did no better than predicting no change, and those with a gap of over 6 eV were about 1.2 eV off. The work and the dipole are unchecked. About a fifth of the library was added after this comparison: most of its magnets, ordered alloys and semimetals, every crystal of over 24 atoms, and those with Pr, Nd or a noble gas.", "properties": {"valence offset": {"bar": "missed, with a mean error in a change of 0.92 eV, against a bar of 0.35 and 1.76 for predicting no change", "least_change_taken_as_resolved": "0.95 eV"}, "conduction offset": {"bar": "missed, with a mean error in a change of 0.70 eV, against a bar of 0.35 and 1.42 for predicting no change", "least_change_taken_as_resolved": "0.95 eV"}}}, "known_limit": "Our DFT code often warns that a k-mesh, which is shifted off Γ, lacks the crystal's symmetry. For 107 bulk crystals with that warning, the HSE06 gaps were within 0.1 eV of VASP's. Its effect on the slabs is untested.", "warnings": ["Nothing tests how far the two crystals would react in time, or whether this interface could be grown. Other faces, endings or oxygen contents can give very different values."], "caution": "Some of these results are doubtful; see the notes after them.", "substrate": {"formula": "Te", "space_group": "P3_121", "lattice_lengths_A": [4.467, 4.467, 5.95], "face": "(10-10)", "cells_in_the_ending": 1, "outer_planes_before_relaxing": "Te, Te at 1.0 Å, Te at 2.1 Å", "hse06_gap_eV": 0.36, "r2scan_rvv10_gap_without_spin_orbit_coupling_eV": 0.34, "spin_orbit_coupling_included": true, "bare_ionisation_energy_eV": 4.66, "bare_electron_affinity_eV": 4.31}, "film": {"formula": "Bi2Te2Se", "space_group": "R-3m", "lattice_lengths_A": [4.306, 4.306, 30.945], "face": "(0001)", "cells_in_the_ending": 1, "outer_planes_before_relaxing": "Te, Bi at 1.8 Å", "on_the_relaxed_bare_face": "each element's outermost atom lies at a depth of 0.0 Å for Te, 1.8 Å for Bi and 3.6 Å for Se", "note": "The lattice lengths are the unstrained crystal's, and the bare levels the strained film's.", "hse06_gap_eV": 0.24, "r2scan_rvv10_gap_without_spin_orbit_coupling_eV": 0.54, "spin_orbit_coupling_included": true, "bare_ionisation_energy_eV": 5.4, "bare_electron_affinity_eV": 5.16}, "fit": "10 cells of Bi₂Te₂Se(0001) on 6 of Te(10-10), with [10-10] along [1-21-3], in 159.5 Å² and 258 atoms; the film is strained by +2.5% and −3.1% in the plane and +1.1% along its normal", "values": {"valence_offset_eV": null, "conduction_offset_eV": null, "work_of_separation_J_per_m2": 0.23, "shortest_distance_across_A": 3.53, "interface_dipole_eV": null, "alignment": null}, "standard_errors": {}, "definitions": {"valence_offset_eV": "The film's valence edge less the substrate's.", "conduction_offset_eV": "The film's conduction edge less the substrate's.", "work_of_separation_J_per_m2": "The energy to part the interface into two relaxed slabs, with the film still strained.", "shortest_distance_across_A": "The shortest distance between an atom of the substrate and one of the film.", "interface_dipole_eV": "How far joining raises the film's levels against the substrate's, from where a common vacuum level puts them."}, "search": ["the learned potential PET-MAD, with D3's dispersion, relaxed 32 placings, and has a work of separation of 0.24 J/m² for this one", "Te ends, before relaxing and in one cell of its face, in Te, Te at 1.0 Å, Te at 2.1 Å", "Bi₂Te₂Se ends, before relaxing and in one cell of its face, in Te, Bi at 1.8 Å"], "other_endings": [], "bonding": "shortest distance across 3.53 Å (Te–Te, the film's atom first); contacts within 1.17 times their covalent radii and 0.7 Å of both atoms' shortest: none", "structure": {"cell_A": [[4.467, 5.95, 0.0], [-17.866, 11.901, 0.0], [0.0, 0.0, 67.2]], "symbols": "Te Te Te Te Te Te Te Te Te Te Te Te Te Te Te Te Te Te Te Te Te Te Te Te Te Te Te Te Te Te Te Te Te Te Te Te Te Te Te Te Te Te Te Te Te Te Te Te Te Te Te Te Te Te Te Te Te Te Te Te Te Te Te Te Te Te Te Te Te Te Te Te Te Te Te Te Te Te Te Te Te Te Te Te Te Te Te Te Te Te Te Te Te Te Te Te Te Te Te Te Te Te Te Te Te Te Te Te Te Bi Se Bi Te Te Bi Se Bi Te Te Bi Se Bi Te Te Bi Se Bi Te Te Bi Se Bi Te Te Bi Se Bi Te Te Bi Se Bi Te Te Bi Se Bi Te Te Bi Se Bi Te Te Bi Se Bi Te Te Bi Se Bi Te Te Bi Se Bi Te Te Bi Se Bi Te Te Bi Se Bi Te Te Bi Se Bi Te Te Bi Se Bi Te Te Bi Se Bi Te Te Bi Se Bi Te Te Bi Se Bi Te Te Bi Se Bi Te Te Bi Se Bi Te Te Bi Se Bi Te Te Bi Se Bi Te Te Bi Se Bi Te Te Bi Se Bi Te Te Bi Se Bi Te Te Bi Se Bi Te Te Bi Se Bi Te Te Bi Se Bi Te Te Bi Se Bi Te", "substrate_atoms": 108, "positions_from_the_learned_potential_A": [[-10.65, 11.79, 7.24], [-12.33, 13.8, 8.15], [-10.58, 15.78, 9.26], [-12.83, 11.89, 11.16], [-10.12, 13.88, 12.17], [-12.81, 15.87, 13.2], [-10.57, 11.9, 15.01], [-12.35, 13.88, 16.04], [-10.57, 15.87, 17.06], [-12.81, 11.9, 18.88], [-10.12, 13.88, 19.91], [-12.81, 15.87, 20.93], [-10.57, 11.9, 22.75], [-12.35, 13.88, 23.77], [-10.59, 15.88, 24.8], [-12.81, 11.97, 26.7], [-10.17, 13.99, 27.8], [-12.96, 15.97, 28.75], [-6.18, 5.84, 7.24], [-7.86, 7.85, 8.15], [-6.12, 9.83, 9.26], [-8.36, 5.94, 11.16], [-5.65, 7.93, 12.17], [-8.34, 9.92, 13.2], [-6.11, 5.95, 15.01], [-7.88, 7.93, 16.04], [-6.11, 9.92, 17.06], [-8.34, 5.95, 18.88], [-5.65, 7.93, 19.91], [-8.34, 9.92, 20.93], [-6.11, 5.95, 22.75], [-7.88, 7.93, 23.77], [-6.14, 9.93, 24.8], [-8.48, 6.01, 26.68], [-5.77, 7.97, 27.72], [-8.56, 10.04, 28.66], [-6.18, 11.79, 7.24], [-7.86, 13.8, 8.15], [-10.58, 9.83, 9.26], [-8.36, 11.89, 11.16], [-10.12, 7.93, 12.17], [-12.81, 9.92, 13.2], [-6.11, 11.9, 15.01], [-7.88, 13.88, 16.04], [-10.57, 9.92, 17.06], [-8.34, 11.9, 18.88], [-10.12, 7.93, 19.91], [-12.81, 9.92, 20.93], [-6.11, 11.9, 22.75], [-7.88, 13.88, 23.77], [-10.58, 9.92, 24.79], [-8.46, 12.01, 26.64], [-10.25, 8.0, 27.74], [-12.88, 10.01, 28.74], [-1.72, 5.84, 7.24], [-3.4, 7.85, 8.15], [-1.65, 9.83, 9.26], [-3.89, 5.94, 11.16], [-1.18, 7.93, 12.17], [-3.87, 9.92, 13.2], [-1.64, 5.95, 15.01], [-3.42, 7.93, 16.04], [-1.64, 9.92, 17.06], [-3.87, 5.95, 18.88], [-1.18, 7.93, 19.91], [-3.87, 9.92, 20.93], [-1.64, 5.95, 22.75], [-3.42, 7.93, 23.77], [-1.66, 9.93, 24.8], [-3.94, 6.06, 26.65], [-1.17, 8.03, 27.8], [-4.13, 9.98, 28.7], [-15.12, 11.79, 7.24], [1.07, 1.9, 8.15], [2.82, 3.88, 9.26], [-17.29, 11.89, 11.16], [-14.58, 13.88, 12.17], [0.59, 3.97, 13.2], [-15.04, 11.9, 15.01], [1.05, 1.98, 16.04], [2.83, 3.97, 17.06], [-17.27, 11.9, 18.88], [-14.58, 13.88, 19.91], [0.59, 3.97, 20.93], [-15.04, 11.9, 22.75], [1.05, 1.98, 23.77], [2.81, 3.98, 24.79], [-17.3, 11.97, 26.7], [-14.61, 13.94, 27.73], [0.68, 4.05, 28.6], [2.75, 5.84, 7.24], [1.07, 7.85, 8.15], [-1.65, 3.88, 9.26], [0.57, 5.94, 11.16], [-1.18, 1.98, 12.17], [-3.87, 3.97, 13.2], [2.83, 5.95, 15.01], [1.05, 7.93, 16.04], [-1.64, 3.97, 17.06], [0.59, 5.95, 18.88], [-1.18, 1.98, 19.91], [-3.87, 3.97, 20.93], [2.83, 5.95, 22.75], [1.05, 7.93, 23.77], [-1.66, 3.98, 24.8], [0.59, 6.09, 26.64], [-1.13, 2.09, 27.78], [-4.02, 4.16, 28.73], [-8.42, 11.58, 59.96], [-9.5, 13.8, 58.2], [-11.48, 7.68, 56.35], [-12.14, 14.08, 54.5], [-9.64, 13.9, 52.74], [-11.49, 7.68, 49.54], [-12.11, 14.05, 47.78], [-9.59, 13.86, 45.92], [-11.54, 7.73, 44.07], [-12.62, 9.94, 42.31], [-9.55, 13.83, 39.11], [-11.52, 7.71, 37.34], [-8.59, 11.71, 35.48], [-9.67, 13.93, 33.62], [-11.65, 7.8, 31.84], [-11.99, 13.96, 59.96], [-13.07, 16.18, 58.2], [-15.05, 10.06, 56.35], [2.16, 4.56, 54.5], [-13.21, 16.28, 52.74], [-15.06, 10.06, 49.54], [2.18, 4.53, 47.78], [-13.17, 16.24, 45.92], [-15.11, 10.11, 44.07], [-16.19, 12.32, 42.31], [-13.12, 16.21, 39.11], [-15.09, 10.09, 37.34], [-12.16, 14.09, 35.49], [-13.25, 16.31, 33.64], [-15.24, 10.2, 31.88], [-12.44, 9.8, 59.96], [-13.52, 12.01, 58.2], [-11.03, 11.85, 56.35], [-16.16, 12.29, 54.5], [-13.66, 12.12, 52.74], [-11.04, 11.84, 49.54], [-16.13, 12.27, 47.78], [-13.61, 12.08, 45.92], [-11.09, 11.9, 44.07], [-12.17, 14.1, 42.31], [-13.57, 12.04, 39.11], [-11.07, 11.87, 37.34], [-12.61, 9.93, 35.48], [-13.68, 12.15, 33.62], [-11.2, 11.99, 31.82], [2.3, 4.44, 59.96], [1.22, 6.66, 58.2], [-0.76, 0.54, 56.35], [-1.42, 6.94, 54.5], [1.08, 6.76, 52.74], [-0.77, 0.54, 49.54], [-1.39, 6.91, 47.78], [1.13, 6.72, 45.92], [-0.82, 0.59, 44.07], [-1.9, 2.8, 42.31], [1.17, 6.69, 39.11], [-0.8, 0.57, 37.34], [2.12, 4.55, 35.52], [1.06, 6.76, 33.69], [-0.95, 0.66, 31.87], [-16.01, 12.18, 59.96], [0.77, 2.49, 58.2], [-14.6, 14.23, 56.35], [-1.86, 2.77, 54.5], [0.63, 2.6, 52.74], [-14.61, 14.22, 49.54], [-1.84, 2.75, 47.78], [0.68, 2.56, 45.92], [-14.67, 14.28, 44.07], [2.12, 4.58, 42.31], [0.72, 2.52, 39.11], [-14.64, 14.25, 37.34], [-16.18, 12.31, 35.5], [0.58, 2.6, 33.64], [-14.79, 14.37, 31.87], [-1.27, 6.82, 59.96], [-2.35, 9.04, 58.2], [-4.33, 2.92, 56.35], [-4.99, 9.32, 54.5], [-2.49, 9.14, 52.74], [-4.34, 2.92, 49.54], [-4.97, 9.29, 47.78], [-2.45, 9.1, 45.92], [-4.39, 2.97, 44.07], [-5.47, 5.18, 42.31], [-2.4, 9.07, 39.11], [-4.37, 2.95, 37.34], [-1.45, 6.96, 35.52], [-2.55, 9.16, 33.65], [-4.49, 3.01, 31.96], [-1.72, 2.66, 59.96], [-2.8, 4.87, 58.2], [-0.31, 4.71, 56.35], [-5.44, 5.15, 54.5], [-2.94, 4.98, 52.74], [-0.32, 4.7, 49.54], [-5.41, 5.13, 47.78], [-2.89, 4.94, 45.92], [-0.37, 4.75, 44.07], [-1.45, 6.96, 42.31], [-2.85, 4.9, 39.11], [-0.35, 4.73, 37.34], [-1.89, 2.79, 35.51], [-2.99, 5.01, 33.69], [-0.54, 4.86, 31.95], [-4.85, 9.2, 59.96], [-5.93, 11.42, 58.2], [-7.9, 5.3, 56.35], [-8.56, 11.7, 54.5], [-6.07, 11.52, 52.74], [-7.91, 5.3, 49.54], [-8.54, 11.67, 47.78], [-6.02, 11.48, 45.92], [-7.97, 5.35, 44.07], [-9.04, 7.56, 42.31], [-5.98, 11.45, 39.11], [-7.94, 5.33, 37.34], [-5.0, 9.36, 35.52], [-6.08, 11.58, 33.66], [-8.03, 5.49, 31.92], [-5.29, 5.04, 59.96], [-6.37, 7.25, 58.2], [-3.88, 7.09, 56.35], [-9.01, 7.53, 54.5], [-6.51, 7.36, 52.74], [-3.89, 7.08, 49.54], [-8.99, 7.51, 47.78], [-6.47, 7.32, 45.92], [-3.95, 7.14, 44.07], [-5.02, 9.34, 42.31], [-6.42, 7.28, 39.11], [-3.92, 7.11, 37.34], [-5.48, 5.15, 35.53], [-6.51, 7.38, 33.7], [-4.05, 7.21, 31.86], [-8.87, 7.42, 59.96], [-9.95, 9.63, 58.2], [-7.46, 9.47, 56.35], [-12.58, 9.91, 54.5], [-10.09, 9.74, 52.74], [-7.47, 9.46, 49.54], [-12.56, 9.89, 47.78], [-10.04, 9.7, 45.92], [-7.52, 9.52, 44.07], [-8.6, 11.72, 42.31], [-10.0, 9.66, 39.11], [-7.5, 9.49, 37.34], [-9.04, 7.57, 35.5], [-10.13, 9.77, 33.61], [-7.57, 9.57, 31.94]], "relaxed_positions_A": [[-10.65, 11.79, 7.24], [-12.33, 13.8, 8.15], [-10.58, 15.78, 9.26], [-12.83, 11.89, 11.16], [-10.12, 13.88, 12.17], [-12.81, 15.87, 13.2], [-10.57, 11.9, 15.01], [-12.35, 13.88, 16.04], [-10.57, 15.87, 17.06], [-12.81, 11.9, 18.88], [-10.12, 13.88, 19.91], [-12.81, 15.87, 20.93], [-10.57, 11.9, 22.75], [-12.35, 13.88, 23.77], [-10.58, 15.89, 24.79], [-12.79, 11.94, 26.66], [-10.2, 13.94, 27.69], [-12.98, 15.94, 28.64], [-6.18, 5.84, 7.24], [-7.86, 7.85, 8.15], [-6.12, 9.83, 9.26], [-8.36, 5.94, 11.16], [-5.65, 7.93, 12.17], [-8.34, 9.92, 13.2], [-6.11, 5.95, 15.01], [-7.88, 7.93, 16.04], [-6.11, 9.92, 17.06], [-8.34, 5.95, 18.88], [-5.65, 7.93, 19.91], [-8.34, 9.92, 20.93], [-6.11, 5.95, 22.75], [-7.88, 7.93, 23.77], [-6.12, 9.94, 24.79], [-8.42, 5.97, 26.64], [-5.8, 7.92, 27.6], [-8.54, 9.99, 28.55], [-6.18, 11.79, 7.24], [-7.86, 13.8, 8.15], [-10.58, 9.83, 9.26], [-8.36, 11.89, 11.16], [-10.12, 7.93, 12.17], [-12.81, 9.92, 13.2], [-6.11, 11.9, 15.01], [-7.88, 13.88, 16.04], [-10.57, 9.92, 17.06], [-8.34, 11.9, 18.88], [-10.12, 7.93, 19.91], [-12.81, 9.92, 20.93], [-6.11, 11.9, 22.75], [-7.88, 13.88, 23.77], [-10.57, 9.93, 24.78], [-8.41, 11.97, 26.59], [-10.26, 7.94, 27.63], [-12.89, 9.98, 28.64], [-1.72, 5.84, 7.24], [-3.4, 7.85, 8.15], [-1.65, 9.83, 9.26], [-3.89, 5.94, 11.16], [-1.18, 7.93, 12.17], [-3.87, 9.92, 13.2], [-1.64, 5.95, 15.01], [-3.42, 7.93, 16.04], [-1.64, 9.92, 17.06], [-3.87, 5.95, 18.88], [-1.18, 7.93, 19.91], [-3.87, 9.92, 20.93], [-1.64, 5.95, 22.75], [-3.42, 7.93, 23.77], [-1.64, 9.94, 24.78], [-3.9, 6.03, 26.58], [-1.22, 7.99, 27.68], [-4.12, 9.94, 28.61], [-15.12, 11.79, 7.24], [1.07, 1.9, 8.15], [2.82, 3.88, 9.26], [-17.29, 11.89, 11.16], [-14.58, 13.88, 12.17], [0.59, 3.97, 13.2], [-15.04, 11.9, 15.01], [1.05, 1.98, 16.04], [2.83, 3.97, 17.06], [-17.27, 11.9, 18.88], [-14.58, 13.88, 19.91], [0.59, 3.97, 20.93], [-15.04, 11.9, 22.75], [1.05, 1.98, 23.77], [2.83, 3.99, 24.78], [-17.29, 11.94, 26.64], [-14.66, 13.9, 27.62], [0.6, 4.01, 28.51], [2.75, 5.84, 7.24], [1.07, 7.85, 8.15], [-1.65, 3.88, 9.26], [0.57, 5.94, 11.16], [-1.18, 1.98, 12.17], [-3.87, 3.97, 13.2], [2.83, 5.95, 15.01], [1.05, 7.93, 16.04], [-1.64, 3.97, 17.06], [0.59, 5.95, 18.88], [-1.18, 1.98, 19.91], [-3.87, 3.97, 20.93], [2.83, 5.95, 22.75], [1.05, 7.93, 23.77], [-1.64, 3.99, 24.78], [0.6, 6.04, 26.59], [-1.22, 2.04, 27.65], [-4.02, 4.11, 28.62], [-8.41, 11.6, 59.97], [-9.49, 13.82, 58.2], [-11.47, 7.7, 56.35], [-12.13, 14.1, 54.5], [-9.63, 13.92, 52.74], [-11.48, 7.7, 49.54], [-12.11, 14.07, 47.78], [-9.58, 13.88, 45.92], [-11.53, 7.75, 44.07], [-12.61, 9.96, 42.31], [-9.54, 13.84, 39.11], [-11.51, 7.72, 37.34], [-8.6, 11.72, 35.47], [-9.67, 13.93, 33.59], [-11.65, 7.79, 31.83], [-11.99, 13.98, 59.97], [-13.07, 16.2, 58.2], [-15.04, 10.08, 56.35], [2.16, 4.57, 54.5], [-13.21, 16.3, 52.74], [-15.05, 10.08, 49.54], [2.19, 4.55, 47.78], [-13.16, 16.26, 45.92], [-15.11, 10.13, 44.07], [-16.18, 12.34, 42.31], [-13.12, 16.22, 39.11], [-15.08, 10.1, 37.34], [-12.16, 14.09, 35.47], [-13.25, 16.31, 33.61], [-15.24, 10.19, 31.85], [-12.43, 9.81, 59.97], [-13.51, 12.03, 58.2], [-11.02, 11.87, 56.35], [-16.15, 12.31, 54.5], [-13.65, 12.14, 52.74], [-11.03, 11.86, 49.54], [-16.13, 12.29, 47.78], [-13.6, 12.1, 45.92], [-11.09, 11.91, 44.07], [-12.16, 14.12, 42.31], [-13.56, 12.06, 39.11], [-11.06, 11.89, 37.34], [-12.61, 9.93, 35.47], [-13.68, 12.14, 33.6], [-11.21, 11.97, 31.81], [2.31, 4.46, 59.97], [1.23, 6.68, 58.2], [-0.75, 0.56, 56.35], [-1.41, 6.95, 54.5], [1.09, 6.78, 52.74], [-0.76, 0.55, 49.54], [-1.39, 6.93, 47.78], [1.14, 6.74, 45.92], [-0.81, 0.61, 44.07], [-1.89, 2.82, 42.31], [1.18, 6.7, 39.11], [-0.79, 0.58, 37.34], [2.13, 4.56, 35.51], [1.06, 6.76, 33.67], [-0.95, 0.66, 31.86], [-16.01, 12.19, 59.97], [0.78, 2.51, 58.2], [-14.59, 14.25, 56.35], [-1.86, 2.79, 54.5], [0.64, 2.62, 52.74], [-14.61, 14.24, 49.54], [-1.83, 2.76, 47.78], [0.69, 2.58, 45.92], [-14.66, 14.29, 44.07], [2.13, 4.6, 42.31], [0.73, 2.54, 39.11], [-14.64, 14.27, 37.34], [-16.18, 12.31, 35.48], [0.59, 2.61, 33.63], [-14.79, 14.35, 31.85], [-1.27, 6.84, 59.97], [-2.35, 9.06, 58.2], [-4.32, 2.94, 56.35], [-4.98, 9.33, 54.5], [-2.49, 9.16, 52.74], [-4.33, 2.93, 49.54], [-4.96, 9.31, 47.78], [-2.44, 9.12, 45.92], [-4.39, 2.99, 44.07], [-5.46, 5.2, 42.31], [-2.4, 9.08, 39.11], [-4.36, 2.96, 37.34], [-1.45, 6.96, 35.5], [-2.54, 9.16, 33.64], [-4.5, 3.01, 31.93], [-1.71, 2.67, 59.97], [-2.79, 4.89, 58.2], [-0.3, 4.72, 56.35], [-5.43, 5.17, 54.5], [-2.93, 5.0, 52.74], [-0.31, 4.72, 49.54], [-5.41, 5.15, 47.78], [-2.88, 4.96, 45.92], [-0.37, 4.77, 44.07], [-1.44, 6.98, 42.31], [-2.84, 4.92, 39.11], [-0.34, 4.75, 37.34], [-1.89, 2.79, 35.49], [-2.98, 5.01, 33.66], [-0.53, 4.85, 31.92], [-4.84, 9.22, 59.97], [-5.92, 11.44, 58.2], [-7.89, 5.32, 56.35], [-8.56, 11.72, 54.5], [-6.06, 11.54, 52.74], [-7.91, 5.32, 49.54], [-8.53, 11.69, 47.78], [-6.01, 11.5, 45.92], [-7.96, 5.37, 44.07], [-9.04, 7.58, 42.31], [-5.97, 11.46, 39.11], [-7.94, 5.34, 37.34], [-5.0, 9.36, 35.5], [-6.09, 11.57, 33.65], [-8.04, 5.47, 31.9], [-5.29, 5.05, 59.97], [-6.37, 7.27, 58.2], [-3.87, 7.11, 56.35], [-9.0, 7.55, 54.5], [-6.51, 7.38, 52.74], [-3.89, 7.1, 49.54], [-8.98, 7.53, 47.78], [-6.46, 7.34, 45.92], [-3.94, 7.15, 44.07], [-5.02, 9.36, 42.31], [-6.42, 7.3, 39.11], [-3.92, 7.13, 37.34], [-5.48, 5.16, 35.53], [-6.51, 7.38, 33.68], [-4.06, 7.21, 31.86], [-8.86, 7.43, 59.97], [-9.94, 9.65, 58.2], [-7.45, 9.49, 56.35], [-12.58, 9.93, 54.5], [-10.08, 9.76, 52.74], [-7.46, 9.48, 49.54], [-12.55, 9.91, 47.78], [-10.03, 9.72, 45.92], [-7.51, 9.53, 44.07], [-8.59, 11.74, 42.31], [-9.99, 9.68, 39.11], [-7.49, 9.51, 37.34], [-9.04, 7.57, 35.49], [-10.13, 9.77, 33.6], [-7.58, 9.57, 31.92]], "largest_force_eV_per_A": 0.024}, "notes_on_the_results": {"warnings": ["Spin–orbit coupling may close or invert Bi₂Te₂Se's gap, so its edges may be out by a few tenths of an eV.", "The comparison with measurements had no search of the whole zone, and took every spin–orbit shift from r²SCAN, so it doesn't test how the edges of Te and Bi₂Te₂Se are found here."], "why_null": "Values of valence_offset_eV, conduction_offset_eV, interface_dipole_eV and alignment that aren't known to be sound are left out."}, "run_times": ["structure search with the learned potential PET-MAD and D3 (258 atoms): 243 s on 16 vCPUs (AMD EPYC).", "r²SCAN+rVV10 potentials and edges of a bulk crystal in our DFT code, 2 runs (3 to 5 atoms): 4 to 8 s each on 16 vCPUs (AMD EPYC).", "HSE06 band edges of a bulk crystal in our DFT code, 2 runs (3 to 5 atoms): 7 to 10 s each on 16 vCPUs (AMD EPYC).", "r²SCAN+rVV10 relaxation of a slab in our DFT code (258 atoms): 1,153 s on 60 vCPUs (Intel Xeon).", "r²SCAN+rVV10 single point of a slab in our DFT code (258 atoms): 855 s on 60 vCPUs (Intel Xeon).", "r²SCAN+rVV10 relaxation of a slab in our DFT code, 2 runs (108 to 150 atoms): 255 to 433 s each on 16 vCPUs (Intel Xeon).", "r²SCAN+rVV10 single point of a slab in our DFT code, 2 runs (108 to 150 atoms): 247 to 593 s each on 16 vCPUs (Intel Xeon).", "HSE06 band edges of Te, at listed points and over the zone, in our DFT code (3 atoms): 18 s on 16 vCPUs (AMD EPYC).", "HSE06 band edges of Te over the zone, without and with spin–orbit coupling, each started from r²SCAN, in our DFT code (3 atoms): 130 s on 16 vCPUs (Intel Xeon).", "HSE06 band edges of Bi₂Te₂Se, at listed points and over the zone, in our DFT code (5 atoms): 17 s on 16 vCPUs (Intel Xeon).", "HSE06 band edges of Bi₂Te₂Se over the zone, without and with spin–orbit coupling, each started from r²SCAN, in our DFT code (5 atoms): 172 s on 16 vCPUs (Intel Xeon)."]}